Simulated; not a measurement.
{"formula": "Li5CmO5", "space_group": "C2/m", "property": "plasma frequency and Fermi velocity", "method": {"name": "r²SCAN", "program": "The DFT code and BoltzTraP2 26.3.1", "known_error": "In our tests on 28 metals, its plasma frequencies missed the measured ones by 13% in the median and were mostly too high, most of all in the magnets Fe and FeSn, at 1.7 and 2.6 times the measured."}, "notes": ["BoltzTraP2 interpolated the bands from 1313 irreducible k-points. The sums over the Fermi surface are at 300 K, without spin–orbit coupling. The plasma frequency is Drude's, unscreened. All electrons are taken to have one mean free path λ, which isn't calculated. Correlations that make electrons heavier are left out.", "In reality an actinide's 5f bands are much changed by spin–orbit coupling and by correlation, which are left out, so these figures are only a rough guide wherever those bands reach the Fermi level.", "These are the figures of the magnetic order that is given, and can change much with that order.", "The remaining notes are on the crystal's structure and ground state.", "Nearly all the compounds of Cm from which the hull is built are copies of like elements' compounds, so a missing competing phase is likelier than usual.", "A partly filled 5f shell has several states in r²SCAN, and a calculation can end in one that is up to 0.1 eV per atom above the lowest, with another gap and another ranking of the magnetic orders.", "The ground state's moments on curium are the spins alone, without the orbital moments that spin–orbit coupling brings. The real moments on curium, and their order, may be quite different, or they may vanish.", "r²SCAN can choose the wrong magnetic order in a metal."], "caution": "The crystal's structure or ground state is in some doubt; see the notes after the results.", "values": {"plasma_frequency_eV": 1.84, "rms_fermi_velocity_1e5_m_per_s": 2.2, "resistivity_times_mean_free_path_1e-16_ohm_m2": 49.4, "lowest_plasma_frequency_eV": 0.38, "highest_plasma_frequency_eV": 3.01, "resistivity_times_mean_free_path_along_best_axis_1e-16_ohm_m2": 25.9, "resistivity_times_mean_free_path_along_worst_axis_1e-16_ohm_m2": 308, "spin_polarisation_of_current_percent": 100}, "structure": {"cell": {"a": 9.882, "b": 4.357, "c": 5.998, "beta": 112}, "sites": [["Li", "2a", 0, 0, 0], ["Li", "4i", 0.2906, 0, 0.1672], ["Li", "4i", 0.3159, 0, 0.6355], ["Cm", "2c", 0, 0, 0.5], ["O", "2d", 0, 0.5, 0.5], ["O", "4i", 0.1493, 0, 0.3168], ["O", "4i", 0.1727, 0, 0.8249]], "relaxed_in": "r²SCAN", "starting_structure": "a guess, made by putting other elements into another crystal's structure, with its cell estimated from like compounds, by learned potentials and a fit to DFT's volumes"}, "ground_state": {"method": "r²SCAN", "program": "dft", "energy_above_hull_meV_per_atom": 33, "magnetic_order": "ferromagnetic"}, "notes_on_the_results": {"notes": ["The plasma frequency is 3.01 eV along b, 0.95 at 4° from c and 0.38 at 4° from the normal to the bc plane, with a root mean square of 1.84.", "The resistivity times λ is 25.9 × 10⁻¹⁶ Ω m² along b, 53.2 at 2° from c and 308 at 2° from the normal to the bc plane, with a harmonic mean of 49.4.", "The mean plasma frequency is 1.84 eV for the majority spin and 0.00 eV for the minority spin, which add in squares. In these sums the two spins have 0.29 and 0.00 states per eV and atom. With one relaxation time, the current's spin polarisation is 100%, in favour of the majority spin.", "The remaining notes are on the crystal's structure and ground state.", "r²SCAN puts the filled 5f levels of curium too high and the empty ones too low, which can close a gap, and then makes its magnetic order unreliable. Such salts are usually insulators, so the real crystal may well have a gap."]}, "run_times": {"this_property": ["r²SCAN single point with band energies, 6 runs (11 atoms, 960 k-points, spin-polarised): from 56 s (bands at 656 k-points) to 2.0 min (bands at 186 k-points) on 16 vCPUs (Intel Xeon), summing to 8.5 min.", "BoltzTraP2, band interpolation and Boltzmann transport, 3 runs (11 atoms, 3 bands): from 4 s (186 irreducible k-points) to 8 s (1,313 irreducible k-points) on 4 vCPUs (AMD EPYC), summing to 16 s.", "Together these used 2.3 vCPU-hours."]}}